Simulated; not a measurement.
{"material": "Pm-3m MgAu(110) on F-43m BAs(110)", "family": "metals on semiconductors and insulators", "design": {"substrate": "BAs", "film": "MgAu", "fit": 1}, "method": "One abrupt interface between two stoichiometric slabs in vacuum, at 0 K, with the film strained to the substrate. Indices are on the axes of each space group's standard setting. Each crystal was relaxed beforehand in r²SCAN+rVV10 in VASP. The learned potential PET-MAD ranked its faces and endings, and with D3 chose the arrangement, and but for magnetic metals and some other magnets set the film's thinning and inner displacements and each slab's far face, which DFT holds as they are. r²SCAN+rVV10 in our DFT code (PAW, 480 eV, dipole correction) relaxed up to 6 Å on each side of the interface, and the same atoms of each slab alone, for up to three pairs of endings. The values are those of the pair with the highest work of separation less the cost of its two cuts, which is the potential's less what the bare slabs gain in DFT. Band edges are those of the unstrained bulk crystals in HSE06, plus any spin–orbit shift from r²SCAN in VASP, lined up by the atoms' potentials in each slab's middle, and followed to the interface along any field there.", "check_against_measurements": {"summary": "The barriers were compared with published measurements on 249 pairs, whatever face was measured and with a pair's two barriers related by its measured gap, and were 0.45 eV off for electrons and 0.53 for holes (root mean square), with the largest misses on wide gaps. Their differences between two substrates under one metal beat predicting none, though for electrons only narrowly without the gaps of over 5 eV, but those between two metals on one substrate didn't: they were 0.44 eV off against 0.38, though 70% of those measured at 0.2 eV or more had the right sign. The works were compared with those of 62 pairs, mostly from liquid drops on ceramics or glass and then raised by 28% (the median by which the solid metals' calculated surface energies exceed their liquids' measured surface tensions), and were 0.76 J/m² too high on average, most of all on nitrides, SiC and diamond, and their differences were worse than predicting none (1.04 against 0.54 J/m²). The dipole is unchecked. Where two metals' barriers were calculated to differ by 0.65 eV or more, the measured difference was typically a third of that, so a ranking of metals is the calculation's, and may not hold in real contacts. The 25 electron barriers that were calculated at 0.6 eV or less, with 1.5 eV or more for holes, were 0.5 eV too low on average. About a fifth of the library was added after this comparison: most of its magnets, ordered alloys and semimetals, every crystal of over 24 atoms, and those with Pr, Nd or a noble gas. Eleven electron barriers with those metals, seven of them Cr's, were then 0.77 eV off, or 0.43 without Cr on BN, which was 2.2 eV too low. Three more were stopped unfinished.", "properties": {"electron barrier": {"bar": "missed, with an error in a change of substrate of 0.63 eV, against a bar of 0.40 and 1.31 for predicting no change", "least_change_taken_as_resolved": "0.65 eV"}, "hole barrier": {"bar": "missed, with an error in a change of substrate of 0.80 eV, against a bar of 0.40 and 1.71 for predicting no change", "least_change_taken_as_resolved": "0.8 eV"}}, "failed": {"a barrier's change between two metals on one substrate": "an error of 0.44 eV, against a bar of 0.40 and 0.38 for predicting no change", "work of separation": "an error in a change of 1.04 J/m², against a bar of 0.45 and 0.54 for predicting no change"}}, "known_limit": "Against measurements of liquid metals on crystals with a gap, this method's works of separation did worse than predicting no change. They are those of ideal, clean faces, and can be many times the measured ones, above all on diamond, SiC and nitrides. Our DFT code often warns that a k-mesh, which is shifted off Γ, lacks the crystal's symmetry. For 107 bulk crystals with that warning, the HSE06 gaps were within 0.1 eV of VASP's. Its effect on the slabs is untested.", "warnings": ["Nothing tests how far the two crystals would react in time, or whether this interface could be grown. Other faces, endings or oxygen contents can give very different values."], "caution": "Some of these results are doubtful; see the notes after them.", "substrate": {"formula": "BAs", "space_group": "F-43m", "lattice_lengths_A": [4.78, 4.78, 4.78], "face": "(110)", "cells_in_the_ending": 1, "outer_planes_before_relaxing": "BAs, BAs at 1.7 Å", "on_the_relaxed_bare_face": "each element's outermost atom lies at a depth of 0.0 Å for As and 0.5 Å for B", "hse06_gap_eV": 1.75, "r2scan_rvv10_gap_without_spin_orbit_coupling_eV": 1.34, "spin_orbit_coupling_included": true, "bare_ionisation_energy_eV": 5.45, "bare_electron_affinity_eV": 3.69}, "film": {"formula": "MgAu", "space_group": "Pm-3m", "lattice_lengths_A": [3.253, 3.253, 3.253], "face": "(110)", "cells_in_the_ending": 1, "outer_planes_before_relaxing": "MgAu, MgAu at 2.3 Å", "on_the_relaxed_bare_face": "each element's outermost atom lies at a depth of 0.0 Å for Mg and 0.1 Å for Au", "note": "The lattice lengths are the unstrained crystal's, and the bare levels the strained film's.", "bare_work_function_eV": 4.11}, "fit": "2 cells of MgAu(110) on 2 of BAs(110), with [1-1-1] along [1-1-2], in 32.3 Å² and 76 atoms; the film is strained by +3.9% and +3.9% in the plane and −2.9% along its normal", "values": {"electron_barrier_eV": 1.5, "hole_barrier_eV": 0.25, "work_of_separation_J_per_m2": 1.59, "shortest_distance_across_A": 2.28, "interface_dipole_eV": -1.09}, "standard_errors": {"electron_barrier_eV": 0.2, "hole_barrier_eV": 0.2, "interface_dipole_eV": 0.2}, "definitions": {"electron_barrier_eV": "The substrate's conduction edge less the Fermi level.", "hole_barrier_eV": "The Fermi level less the substrate's valence edge.", "work_of_separation_J_per_m2": "The energy to part the interface into two relaxed slabs, with the film still strained.", "shortest_distance_across_A": "The shortest distance between an atom of the substrate and one of the film.", "interface_dipole_eV": "How far joining raises the film's levels against the substrate's, from where a common vacuum level puts them.", "standard_errors": "Rough allowances for tied endings, a field in a slab, charge in r²SCAN's bands or a semimetal's gap on the k-mesh. They aren't statistical, and leave out the method's own error."}, "search": ["the learned potential PET-MAD, with D3's dispersion, relaxed 32 placings, and has a work of separation of 1.86 J/m² for this one", "BAs ends, before relaxing and in one cell of its face, in BAs, BAs at 1.7 Å", "MgAu ends, before relaxing and in one cell of its face, in MgAu, MgAu at 2.3 Å"], "other_endings": [], "bonding": "shortest distance across 2.28 Å (Au–B, the film's atom first); contacts within 1.17 times their covalent radii and 0.7 Å of both atoms' shortest: Au–B 6.2 per nm² at 2.28 Å, Mg–As 6.2 per nm² at 2.58 Å", "structure": {"cell_A": [[3.38, 4.78, 0.0], [-3.38, 4.78, 0.0], [0.0, 0.0, 48.0]], "symbols": "B As B As B As B As B As B As B As B As B As B As B As B As B As B As B As B As B As B As B As B As B As B As B As B As B As B As B As B As Mg Au Mg Au Mg Au Mg Au Mg Au Mg Au Mg Au Mg Au Mg Au Mg Au", "substrate_atoms": 56, "positions_from_the_learned_potential_A": [[-1.69, 6.9, 7.93], [-0.0, 1.12, 7.4], [-0.0, 4.78, 9.23], [1.69, 3.61, 9.25], [-1.69, 7.16, 10.95], [0.0, 1.19, 10.93], [0.0, 0.0, 12.62], [1.69, 3.59, 12.62], [1.69, 2.39, 14.31], [0.0, 1.2, 14.31], [0.0, 0.0, 16.0], [1.69, 3.59, 16.0], [-1.69, 7.17, 17.69], [0.0, 1.2, 17.69], [-0.0, 4.78, 19.38], [1.69, 3.59, 19.38], [1.69, 2.39, 21.07], [0.0, 1.2, 21.07], [0.0, 0.0, 22.76], [1.69, 3.59, 22.76], [-1.69, 7.17, 24.45], [-0.0, 1.2, 24.45], [-0.0, 9.55, 26.15], [1.69, 3.59, 26.13], [-1.69, 7.15, 27.77], [0.0, 1.21, 27.85], [0.0, 9.49, 29.44], [1.69, 3.55, 29.47], [1.69, 6.9, 7.93], [-0.0, 5.9, 7.4], [-0.0, 9.56, 9.23], [-1.69, 3.61, 9.25], [1.69, 7.16, 10.95], [0.0, 5.97, 10.93], [0.0, 4.78, 12.62], [-1.69, 3.59, 12.62], [-1.69, 2.39, 14.31], [-0.0, 5.98, 14.31], [0.0, 4.78, 16.0], [-1.69, 3.59, 16.0], [1.69, 7.17, 17.69], [0.0, 5.98, 17.69], [-0.0, 9.56, 19.38], [-1.69, 3.59, 19.38], [-1.69, 2.39, 21.07], [0.0, 5.98, 21.07], [0.0, 4.78, 22.76], [-1.69, 3.59, 22.76], [1.69, 7.17, 24.45], [-0.0, 5.98, 24.45], [-0.0, 4.77, 26.15], [-1.69, 3.59, 26.13], [1.69, 7.15, 27.77], [0.0, 5.99, 27.85], [-0.0, 4.71, 29.44], [-1.69, 3.55, 29.47], [1.69, 2.46, 40.6], [0.0, 4.85, 40.47], [1.69, 4.85, 38.35], [-0.0, 2.46, 38.35], [1.69, 2.46, 36.13], [0.0, 4.85, 36.13], [1.69, 4.89, 33.94], [0.0, 2.59, 33.83], [-1.69, 6.94, 31.64], [-0.0, 4.8, 31.74], [-1.69, 2.46, 40.6], [0.0, 0.07, 40.47], [-1.69, 4.85, 38.35], [-0.0, 7.24, 38.35], [-1.69, 2.46, 36.13], [0.0, 0.07, 36.13], [-1.69, 4.89, 33.94], [-0.0, 7.37, 33.83], [1.69, 6.94, 31.64], [-0.0, 0.02, 31.74]], "relaxed_positions_A": [[-1.69, 6.9, 7.93], [-0.0, 1.12, 7.4], [-0.0, 4.78, 9.23], [1.69, 3.61, 9.25], [-1.69, 7.16, 10.95], [0.0, 1.19, 10.93], [0.0, 0.0, 12.62], [1.69, 3.59, 12.62], [1.69, 2.39, 14.31], [0.0, 1.2, 14.31], [0.0, 0.0, 16.0], [1.69, 3.59, 16.0], [-1.69, 7.17, 17.69], [0.0, 1.2, 17.69], [0.0, 4.78, 19.38], [1.69, 3.59, 19.38], [1.69, 2.39, 21.07], [0.0, 1.2, 21.07], [0.0, 0.0, 22.76], [1.69, 3.59, 22.76], [-1.69, 7.17, 24.45], [0.0, 1.2, 24.45], [-0.0, 9.55, 26.15], [1.69, 3.59, 26.13], [-1.69, 7.15, 27.78], [0.0, 1.2, 27.86], [0.0, 9.5, 29.48], [1.69, 3.56, 29.47], [1.69, 6.9, 7.93], [-0.0, 5.9, 7.4], [-0.0, 9.56, 9.23], [-1.69, 3.61, 9.25], [1.69, 7.16, 10.95], [0.0, 5.97, 10.93], [0.0, 4.78, 12.62], [-1.69, 3.59, 12.62], [-1.69, 2.39, 14.31], [0.0, 5.98, 14.31], [0.0, 4.78, 16.0], [-1.69, 3.59, 16.0], [1.69, 7.17, 17.69], [0.0, 5.98, 17.69], [0.0, 9.56, 19.38], [-1.69, 3.59, 19.38], [-1.69, 2.39, 21.07], [0.0, 5.98, 21.07], [0.0, 4.78, 22.76], [-1.69, 3.59, 22.76], [1.69, 7.17, 24.45], [0.0, 5.98, 24.45], [-0.0, 4.77, 26.15], [-1.69, 3.59, 26.14], [1.69, 7.14, 27.78], [0.0, 5.98, 27.86], [0.0, 4.72, 29.48], [-1.69, 3.56, 29.47], [1.69, 2.4, 40.62], [0.0, 4.79, 40.5], [1.69, 4.8, 38.38], [-0.01, 2.4, 38.37], [1.69, 2.4, 36.15], [0.0, 4.79, 36.15], [1.69, 4.89, 33.97], [0.0, 2.6, 33.84], [-1.69, 6.94, 31.63], [0.0, 4.81, 31.76], [-1.69, 2.4, 40.62], [0.0, 0.01, 40.5], [-1.69, 4.8, 38.38], [-0.01, 7.18, 38.37], [-1.69, 2.4, 36.15], [0.0, 0.01, 36.15], [-1.69, 4.89, 33.97], [-0.0, 7.38, 33.84], [1.69, 6.94, 31.63], [0.0, 0.03, 31.76]], "largest_force_eV_per_A": 0.02}, "notes_on_the_results": {"warnings": ["Alone, the slab of BAs has states deep in its gap, as a face that isn't fully reconstructed does. Its bare levels, the dipole and the work may therefore be far from a real surface's, and so may the line-up where the crystals hardly bond.", "The Fermi level has reached r²SCAN's own valence band, whose carriers hold it back, so the barriers are less sure. The edges are read just behind the relaxed atoms."]}, "run_times": ["structure search with the learned potential PET-MAD and D3 (76 atoms): 201 s on 16 vCPUs (AMD EPYC).", "r²SCAN+rVV10 potentials and edges of a bulk crystal in our DFT code (2 atoms): 4 s on 16 vCPUs (AMD EPYC).", "HSE06 band edges of a bulk crystal in our DFT code (2 atoms): 8 s on 16 vCPUs (Intel Xeon).", "r²SCAN+rVV10 relaxation of a slab in our DFT code, 3 runs (20 to 76 atoms): 31 to 171 s each on 16 vCPUs (Intel Xeon).", "r²SCAN+rVV10 single point of a slab in our DFT code, 3 runs (20 to 76 atoms): 26 to 314 s each on 16 vCPUs (Intel Xeon)."]}